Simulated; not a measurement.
{"formula": "Ti5Ga2Te2", "space_group": "Cmce", "property": "magnetic ground state among collinear orders", "method": {"name": "r²SCAN", "program": "dft", "known_error": "On metals with no moment on V to Ni or in an f shell in our tests, it told rightly whether a magnet has a net moment or is an antiferromagnet in 4 of 7, gave moments to 7 of 18 that have no magnetic order, and made weak magnets' moments several times too large. Its competing phases and elements may have used any of our builds. Put on one zero, their energies agreed within 0.13 meV per atom in nine of ten, but about one magnetic run in fifty ended in another state."}, "notes": ["The moments are spins alone, and a site's is that within a sphere whose radius is about 0.4 of its atom's shortest bond.", "A label such as Ti2 counts that element's sites, in the structure's order.", "The values with spin–orbit coupling rest on a further run, with no atom moved and the spins started along c. All the others leave it out."], "caution": "Some of these results are doubtful; see the notes after them.", "structure": {"cell": {"a": 13.723, "b": 6.942, "c": 6.915}, "sites": [["Ti", "4a", 0, 0, 0], ["Ti", "16g", 0.1248, 0.1651, 0.3333], ["Ga", "8f", 0, 0.1312, 0.63], ["Te", "8d", 0.2057, 0, 0]], "relaxed_in": "r²SCAN", "starting_structure": "a guess, made by putting other elements into another crystal's structure, and relaxing or resizing it with learned potentials"}, "values": {"magnetic_order": "antiferromagnetic", "kind_of_order_is_decided_in_this_method": true, "net_moment_μB_per_formula_unit": 0.0, "site_moments_μB": {"Ti2": [0.48, -0.48]}, "with_spin_orbit": {"sizes_of_spin_moments_μB": {"Ti": {"from": 0.0, "to": 0.48}}}, "without_it_on_the_same_k_points": {"sizes_of_spin_moments_μB": {"Ti": {"from": 0.0, "to": 0.48}}}, "list_of_orders": [{"order": "the ground state's order (spins opposed in all of the Ti2–Ti2 pairs at 3.24 Å, none at 3.41 Å, none at 3.60 Å, all at 4.29 Å, all at 5.13 Å, all at 5.22 Å and all at 5.36 Å)", "energy_meV_per_magnetic_atom": -5.3}, {"order": "spins opposed in none of the Ti2–Ti2 pairs at 3.24 Å, all at 3.41 Å, all at 3.60 Å, none at 4.29 Å, none at 5.13 Å, none at 5.22 Å and all at 5.36 Å (0.3 μB on Ti)", "energy_meV_per_magnetic_atom": -1.7}, {"order": "spins opposed in all of the Ti2–Ti2 pairs at 3.24 Å, all at 3.41 Å, all at 3.60 Å, all at 4.29 Å, all at 5.13 Å, all at 5.22 Å and none at 5.36 Å (0.3 μB on Ti)", "energy_meV_per_magnetic_atom": -0.9}, {"order": "spins opposed in all of the Ti2–Ti2 pairs at 3.24 Å, none at 3.41 Å, all at 3.60 Å, all at 4.29 Å, all at 5.13 Å, all at 5.22 Å and none at 5.36 Å (0.3 μB on Ti)", "energy_meV_per_magnetic_atom": -0.9}, {"order": "no moments", "energy_meV_per_magnetic_atom": 0}]}, "ground_state": {"method": "r²SCAN", "program": "dft", "energy_above_hull_meV_per_atom": 26}, "notes_on_the_results": {"notes": ["By their coarse meshes of k-points, the list's energies can be several meV off.", "Spins are opposed in all of the Ti2–Ti2 pairs at 3.25 Å and in none at 3.43 Å. The spins form alternating (010) layers, 1.2 to 2.3 Å apart. The pairs that Te bridges at over 140° are Ti–Te–Ti at 5.39 Å (145°), all opposed. Only some starts reach its moments, and DFT often gives such a metal moments that the real one lacks, so this one's may not be real.", "This is the lowest state found from 42 collinear starts. The list's distances and energies, per magnetic atom, are from rougher runs with fewer k-points, on the structure relaxed from parallel spins. With the two compared states relaxed and with the full k-points, this state lies 6.9 meV per magnetic atom below the state without moments. The atoms that count as magnetic here are 4/5 of the Ti."]}}